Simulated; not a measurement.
{"formula": "NaGd(SeO4)2", "space_group": "P-1", "property": "refractive index and optical absorption", "method": {"name": "r²SCAN by independent particles, moved to HSE06's gap, without excitons, local fields, phonons or spin–orbit coupling", "program": "dft", "known_error": "We have no test on magnets, and in our tests on 54 other crystals with direct gaps over 1.2 eV, it missed the refractive index measured below the gap by 3% on average."}, "notes": ["In a magnet one shift for all transitions is crude, and those within an ion's own shell, which colour many such crystals, are missing. r²SCAN misplaces the f levels of Gd, so the transitions from or to them are unreliable.", "The remaining notes are on the crystal's structure and ground state.", "The gap in r²SCAN is typically 20 to 30% too narrow, by our tests.", "r²SCAN can choose the wrong magnetic order, or give one to a crystal that really has none."], "caution": "The crystal's structure or ground state is in some doubt; see the notes after the results.", "structure": {"cell": {"a": 6.567, "b": 6.985, "c": 7.245, "alpha": 80.31, "beta": 83.49, "gamma": 89.48}, "sites": [["Na", "2i", 0.072, 0.1901, 0.2262], ["Gd", "2i", 0.3499, 0.6917, 0.3073], ["Se", "2i", 0.133, 0.3123, 0.7174], ["Se", "2i", 0.4301, 0.7834, 0.7907], ["O", "2i", 0.0085, 0.8549, 0.3452], ["O", "2i", 0.0362, 0.5135, 0.2706], ["O", "2i", 0.2469, 0.2382, 0.9043], ["O", "2i", 0.2841, 0.7852, 0.6206], ["O", "2i", 0.2787, 0.7895, 0.9865], ["O", "2i", 0.3288, 0.3851, 0.5537], ["O", "2i", 0.4115, 0.0292, 0.2595], ["O", "2i", 0.4291, 0.4112, 0.1838]], "relaxed_in": "r²SCAN", "starting_structure": "a guess, made by putting other elements into another crystal's structure, and relaxing or resizing it with learned potentials"}, "values": {"refractive_index_at_long_wavelengths": 1.75, "electronic_permittivity": 3.07, "refractive_index_at_589_nm": 1.77, "refractive_index_at_589_nm_by_polarisation": {"at 22° from b": 1.75, "at 40° from c": 1.75, "at 18° from a": 1.81}, "birefringence_at_long_wavelengths": 0.056, "birefringence_at_589_nm": 0.059, "abbe_number": 52, "onset_of_direct_absorption_at_1_per_μm_eV": 5.99, "onset_above_band_gap_eV": 0.25, "onset_of_direct_absorption_at_10_per_μm_eV": 6.79, "direct_absorption_at_589_nm_per_μm": 0, "efficiency_of_an_ideal_solar_cell_0.5_μm_thick_by_direct_absorption_percent": 0.0}, "ground_state": {"method": "r²SCAN", "program": "dft", "energy_above_hull_meV_per_atom": 0, "magnetic_order": "ferromagnetic", "kind_of_order_is_decided_in_this_method": false}, "notes_on_the_results": {"notes": ["Every transition is moved up by 1.33 eV, which makes the least direct gap 5.78 eV, as in HSE06. The band gap in HSE06 is 5.74 eV, and without phonons nothing is absorbed between the two.", "The transition across r²SCAN's least direct gap, at Γ, is forbidden or nearly so: its Kane energy 2|p|²/m is under 0.01 eV. The first transition at that point whose mean Kane energy is 1 eV or more lies 0.56 eV higher.", "Some polarisation reaches 1 per μm at 5.96 eV, and at 6.07 eV all of them do, a spread of 0.11 eV. The first polarisation lies at 25° from c and the last at 17° from a, 87° apart.", "Up to 13 eV, the mean ε₂, smoothed by 0.1 eV, has a peak of 4.0 at 12.1 eV.", "The onsets share the error of HSE06's gap. In our tests on crystals other than halides to which it gave 4 to 6 eV, HSE06 missed 14 measured band gaps by 0.4 eV on average, nearly always too narrow, and 28 edges of absorption by as much, either way.", "The remaining notes are on the crystal's structure and ground state.", "The magnetic order is undecided, since the lowest states are too close to rank with confidence."]}, "run_times": {"this_property": ["HSE06 single point (24 atoms, 16 k-points, spin-polarised): 51 s on 16 vCPUs (Intel Xeon).", "r²SCAN single point with independent-particle optics (24 atoms, 120 k-points, 60-point k-mesh for the optics, 209 bands, k·p interpolation between the k-points, spin-polarised): 3.3 min on 16 vCPUs (Intel Xeon).", "r²SCAN single point with independent-particle optics (24 atoms, 120 k-points, 1 k-point for the optics, 65 empty bands, spin-polarised): 2.7 min on 16 vCPUs (Intel Xeon).", "Together these used 1.8 vCPU-hours."]}}